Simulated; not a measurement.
{"material": "F-43m AlAs(110) on Ibam SiSe₂(010)", "family": "junctions of semiconductors and insulators", "design": {"substrate": "SiSe2", "film": "AlAs", "fit": 1}, "method": "One abrupt interface between two stoichiometric slabs in vacuum, at 0 K, with the film strained to the substrate. Each crystal was relaxed beforehand in r²SCAN+rVV10 in VASP. The learned potential PET-MAD ranked its faces and endings, and with D3 chose the arrangement, and but for a ferromagnet set the film's thinning and inner displacements and each slab's far face, which DFT holds as they are. r²SCAN+rVV10 in our DFT code (PAW, 480 eV, dipole correction) relaxed up to 6 Å on each side of the interface, and the same atoms of each slab alone, for up to three pairs of endings. The values are those of the pair with the highest work of separation less what its two cuts cost in the potential. Band edges are those of the unstrained bulk crystals in HSE06, plus any spin–orbit shift from r²SCAN in VASP, lined up by the atoms' potentials in each slab's middle, and followed to the interface along any field there.", "check_against_measurements": {"summary": "The valence offsets were compared with published measurements on 103 pairs, whatever face was measured, and the conduction offsets on 40, many of them derived from measured gaps. They were 0.91 and 0.93 eV off (root mean square). Half of the valence offsets were within 0.38 eV, but 19 missed by over 1 eV, and the worst by 3.9 eV. Sorted afterwards, those with a face that is said to be made neutral by a partly filled plane, or with a warning of a field, did no better than predicting no change, and those with a gap of over 6 eV were about 1.2 eV off. The work and the dipole are unchecked. About a fifth of the library was added after this comparison: most of its magnets, ordered alloys and semimetals, every crystal of over 24 atoms, and those with Pr, Nd or a noble gas.", "properties": {"valence offset": {"bar": "missed, with a mean error in a change of 0.92 eV, against a bar of 0.35 and 1.76 for predicting no change", "least_change_taken_as_resolved": "0.95 eV"}, "conduction offset": {"bar": "missed, with a mean error in a change of 0.70 eV, against a bar of 0.35 and 1.42 for predicting no change", "least_change_taken_as_resolved": "0.95 eV"}}}, "known_limit": "Our DFT code often warns that a k-mesh, which is shifted off Γ, lacks the crystal's symmetry. For 107 bulk crystals with that warning, the HSE06 gaps were within 0.1 eV of VASP's. Its effect on the slabs is untested.", "warnings": ["Nothing tests whether the two crystals would react, or whether this interface could be grown. Other faces, endings or oxygen contents can give very different values."], "substrate": {"formula": "SiSe2", "space_group": "Ibam", "lattice_lengths_A": [6.008, 9.642, 5.851], "face": "(010)", "cells_in_the_ending": 1, "outer_planes_before_relaxing": "Se₂, Si₂ at 1.2 Å, Se₂ at 2.4 Å", "hse06_gap_eV": 2.66, "spin_orbit_coupling_included": true, "bare_ionisation_energy_eV": 6.22, "bare_electron_affinity_eV": 3.56}, "film": {"formula": "AlAs", "space_group": "F-43m", "lattice_lengths_A": [5.667, 5.667, 5.667], "face": "(110)", "cells_in_the_ending": 1, "outer_planes_before_relaxing": "AlAs, AlAs at 2.0 Å", "hse06_gap_eV": 1.98, "spin_orbit_coupling_included": true, "bare_ionisation_energy_eV": 5.82, "bare_electron_affinity_eV": 3.84}, "fit": "3 cells of AlAs(110) on 2 of SiSe₂(010), with [001] along [001], in 70.3 Å² and 102 atoms; the film is strained by +3.2% and −0.1% in the plane and −1.1% along its normal", "values": {"valence_offset_eV": 0.53, "conduction_offset_eV": -0.14, "work_of_separation_J_per_m2": 0.15, "shortest_distance_across_A": 3.53, "interface_dipole_eV": 0.14, "alignment": "between types I and II, as the two conduction edges are nearly level"}, "standard_errors": {}, "definitions": {"valence_offset_eV": "The film's valence edge less the substrate's.", "conduction_offset_eV": "The film's conduction edge less the substrate's.", "work_of_separation_J_per_m2": "The energy to part the interface into two relaxed slabs, with the film still strained.", "shortest_distance_across_A": "The shortest distance between an atom of the substrate and one of the film.", "interface_dipole_eV": "How far joining raises the film's levels against the substrate's, from where a common vacuum level puts them."}, "search": ["the learned potential PET-MAD, with D3's dispersion, relaxed 32 placings, and has a work of separation of 0.15 J/m² for this one", "SiSe₂ ends, before relaxing and in one cell of its face, in Se₂, Si₂ at 1.2 Å, Se₂ at 2.4 Å", "AlAs ends, before relaxing and in one cell of its face, in AlAs, AlAs at 2.0 Å"], "other_endings": [], "bonding": "shortest distance across 3.53 Å (As–Se, the film's atom first); contacts within 1.17 times their covalent radii and 0.7 Å of both atoms' shortest: none", "structure": {"cell_A": [[5.851, 0.0, 0.0], [0.0, 12.015, 0.0], [0.0, 0.0, 50.4]], "symbols": "Se Se Si Si Se Se Se Se Si Si Se Se Se Se Si Si Se Se Se Se Si Si Se Se Se Se Si Si Se Se Se Se Si Si Se Se Se Se Si Si Se Se Se Se Si Si Se Se Al As Al As Al As Al As Al As Al As Al As Al As Al As Al As Al As Al As Al As Al As Al As Al As Al As Al As Al As Al As Al As Al As Al As Al As Al As Al As Al As", "substrate_atoms": 48, "positions_from_the_learned_potential_A": [[5.85, 4.27, 7.04], [2.92, 1.77, 7.03], [4.39, 3.01, 8.26], [1.46, 3.01, 8.26], [5.85, 1.74, 9.46], [2.92, 4.28, 9.47], [2.93, 1.28, 11.92], [0.0, 4.73, 11.92], [1.46, 0.0, 13.12], [4.39, 0.0, 13.12], [2.93, 4.73, 14.32], [0.0, 1.28, 14.32], [0.0, 4.29, 16.74], [2.93, 1.72, 16.74], [4.39, 3.0, 17.94], [1.46, 3.0, 17.94], [0.0, 1.72, 19.14], [2.93, 4.29, 19.14], [3.33, 1.25, 21.54], [5.57, 4.72, 21.68], [1.86, 0.17, 22.91], [4.81, 0.17, 22.9], [2.65, 4.96, 24.13], [0.41, 1.61, 23.89], [5.85, 10.27, 7.04], [2.92, 7.78, 7.03], [4.39, 9.02, 8.26], [1.46, 9.02, 8.26], [5.85, 7.75, 9.46], [2.92, 10.29, 9.47], [2.93, 7.29, 11.92], [0.0, 10.73, 11.92], [1.46, 6.01, 13.12], [4.39, 6.01, 13.12], [2.93, 10.73, 14.32], [0.0, 7.29, 14.32], [0.0, 10.29, 16.74], [2.93, 7.73, 16.74], [4.39, 9.01, 17.94], [1.46, 9.01, 17.94], [0.0, 7.73, 19.14], [2.93, 10.29, 19.14], [2.62, 7.27, 21.49], [0.41, 10.76, 21.88], [1.16, 6.09, 22.8], [4.1, 6.1, 22.76], [3.34, 11.18, 24.34], [5.54, 7.45, 23.86], [2.0, 9.44, 42.7], [0.82, 11.44, 43.37], [5.36, 11.44, 41.29], [3.91, 9.44, 41.2], [2.41, 9.45, 39.21], [0.95, 11.45, 39.25], [5.35, 11.45, 37.25], [3.9, 9.44, 37.25], [2.43, 9.44, 35.27], [0.97, 11.45, 35.27], [5.35, 11.45, 33.29], [3.9, 9.44, 33.29], [2.41, 9.45, 31.34], [0.95, 11.45, 31.3], [5.36, 11.45, 29.27], [3.92, 9.44, 29.37], [2.01, 9.45, 27.87], [0.8, 11.42, 27.18], [2.0, 1.43, 42.7], [0.82, 3.43, 43.37], [5.36, 3.43, 41.29], [3.91, 1.43, 41.2], [2.41, 1.43, 39.21], [0.95, 3.44, 39.25], [5.35, 3.44, 37.25], [3.9, 1.43, 37.25], [2.43, 1.43, 35.27], [0.97, 3.44, 35.27], [5.35, 3.44, 33.29], [3.9, 1.43, 33.29], [2.42, 1.44, 31.33], [0.95, 3.44, 31.3], [5.36, 3.43, 29.25], [3.89, 1.43, 29.33], [1.98, 1.43, 27.81], [0.81, 3.44, 27.17], [2.0, 5.44, 42.7], [0.82, 7.44, 43.37], [5.36, 7.44, 41.29], [3.91, 5.43, 41.2], [2.41, 5.44, 39.21], [0.95, 7.44, 39.25], [5.35, 7.44, 37.25], [3.9, 5.44, 37.25], [2.43, 5.44, 35.27], [0.97, 7.44, 35.27], [5.35, 7.44, 33.29], [3.9, 5.44, 33.29], [2.42, 5.44, 31.32], [0.95, 7.44, 31.31], [5.38, 7.44, 29.27], [3.92, 5.43, 29.33], [2.02, 5.44, 27.8], [0.85, 7.45, 27.21]], "relaxed_positions_A": [[5.85, 4.27, 7.04], [2.92, 1.77, 7.03], [4.39, 3.01, 8.26], [1.46, 3.01, 8.26], [5.85, 1.74, 9.46], [2.92, 4.28, 9.47], [2.93, 1.28, 11.92], [0.0, 4.73, 11.92], [1.46, 0.0, 13.12], [4.39, 0.0, 13.12], [2.93, 4.73, 14.32], [0.0, 1.28, 14.32], [0.0, 4.29, 16.74], [2.93, 1.72, 16.74], [4.39, 3.0, 17.94], [1.46, 3.0, 17.94], [0.0, 1.72, 19.14], [2.93, 4.29, 19.14], [3.3, 1.26, 21.54], [5.58, 4.72, 21.66], [1.84, 0.17, 22.91], [4.79, 0.17, 22.89], [2.65, 4.94, 24.11], [0.39, 1.6, 23.9], [5.85, 10.27, 7.04], [2.92, 7.78, 7.03], [4.39, 9.02, 8.26], [1.46, 9.02, 8.26], [5.85, 7.75, 9.46], [2.92, 10.29, 9.47], [2.93, 7.29, 11.92], [0.0, 10.73, 11.92], [1.46, 6.01, 13.12], [4.39, 6.01, 13.12], [2.93, 10.73, 14.32], [0.0, 7.29, 14.32], [0.0, 10.29, 16.74], [2.93, 7.73, 16.74], [4.39, 9.01, 17.94], [1.46, 9.01, 17.94], [0.0, 7.73, 19.14], [2.93, 10.29, 19.14], [2.63, 7.28, 21.5], [0.39, 10.76, 21.86], [1.16, 6.09, 22.79], [4.11, 6.09, 22.76], [3.33, 11.16, 24.33], [5.54, 7.44, 23.87], [1.99, 9.44, 42.7], [0.82, 11.44, 43.37], [5.36, 11.44, 41.3], [3.9, 9.44, 41.2], [2.41, 9.44, 39.22], [0.94, 11.45, 39.25], [5.35, 11.44, 37.26], [3.89, 9.44, 37.26], [2.42, 9.44, 35.28], [0.97, 11.45, 35.27], [5.35, 11.44, 33.29], [3.89, 9.44, 33.29], [2.41, 9.44, 31.33], [0.95, 11.45, 31.3], [5.36, 11.45, 29.26], [3.92, 9.44, 29.35], [2.02, 9.45, 27.86], [0.81, 11.43, 27.17], [1.99, 1.43, 42.7], [0.82, 3.43, 43.37], [5.36, 3.43, 41.3], [3.9, 1.43, 41.2], [2.41, 1.43, 39.22], [0.94, 3.44, 39.25], [5.35, 3.43, 37.26], [3.89, 1.43, 37.26], [2.42, 1.43, 35.28], [0.97, 3.44, 35.27], [5.35, 3.43, 33.29], [3.89, 1.43, 33.29], [2.42, 1.43, 31.32], [0.95, 3.43, 31.3], [5.37, 3.43, 29.25], [3.9, 1.43, 29.32], [2.0, 1.42, 27.8], [0.82, 3.44, 27.16], [1.99, 5.44, 42.7], [0.82, 7.44, 43.37], [5.36, 7.44, 41.3], [3.9, 5.43, 41.2], [2.41, 5.44, 39.22], [0.94, 7.44, 39.25], [5.35, 7.44, 37.26], [3.89, 5.44, 37.26], [2.42, 5.44, 35.28], [0.97, 7.44, 35.27], [5.35, 7.44, 33.29], [3.89, 5.44, 33.29], [2.42, 5.43, 31.32], [0.95, 7.44, 31.31], [5.38, 7.44, 29.27], [3.92, 5.43, 29.33], [2.04, 5.43, 27.8], [0.86, 7.45, 27.2]], "largest_force_eV_per_A": 0.013}, "run_times": ["structure search with the learned potential PET-MAD and D3 (102 atoms): 159 s on 16 vCPUs (AMD EPYC).", "r²SCAN+rVV10 potentials and edges of a bulk crystal in our DFT code, 2 runs (2 to 6 atoms): 4 to 6 s each on 16 vCPUs (AMD EPYC).", "HSE06 band edges of a bulk crystal in our DFT code, 2 runs (2 to 6 atoms): 6 to 11 s each on 16 vCPUs (AMD EPYC).", "r²SCAN+rVV10 relaxation of a slab in our DFT code, 3 runs (48 to 102 atoms): 28 to 160 s each on 16 vCPUs (AMD EPYC).", "r²SCAN+rVV10 single point of a slab in our DFT code, 3 runs (48 to 102 atoms): 20 to 74 s each on 16 vCPUs (AMD EPYC)."]}